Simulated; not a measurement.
{"material": "Fm-3m CaF₂(111) on C2/c BiVO₄(110)", "family": "junctions of semiconductors and insulators", "design": {"substrate": "BiVO4", "film": "CaF2", "fit": 1}, "method": "One abrupt interface between two stoichiometric slabs in vacuum, at 0 K, with the film strained to the substrate. Each crystal was relaxed beforehand in r²SCAN+rVV10 in VASP. The learned potential PET-MAD ranked its faces and endings, and with D3 chose the arrangement, and but for a ferromagnet set the film's thinning and inner displacements and each slab's far face, which DFT holds as they are. r²SCAN+rVV10 in our DFT code (PAW, 480 eV, dipole correction) relaxed up to 6 Å on each side of the interface, and the same atoms of each slab alone, for up to three pairs of endings. The values are those of the pair with the highest work of separation less what its two cuts cost in the potential. Band edges are those of the unstrained bulk crystals in HSE06, plus any spin–orbit shift from r²SCAN in VASP, lined up by the atoms' potentials in each slab's middle, and followed to the interface along any field there.", "check_against_measurements": {"summary": "The valence offsets were compared with published measurements on 103 pairs, whatever face was measured, and the conduction offsets on 40, many of them derived from measured gaps. They were 0.91 and 0.93 eV off (root mean square). Half of the valence offsets were within 0.38 eV, but 19 missed by over 1 eV, and the worst by 3.9 eV. Sorted afterwards, those with a face that is said to be made neutral by a partly filled plane, or with a warning of a field, did no better than predicting no change, and those with a gap of over 6 eV were about 1.2 eV off. The work and the dipole are unchecked. About a fifth of the library was added after this comparison: most of its magnets, ordered alloys and semimetals, every crystal of over 24 atoms, and those with Pr, Nd or a noble gas.", "properties": {"valence offset": {"bar": "missed, with a mean error in a change of 0.92 eV, against a bar of 0.35 and 1.76 for predicting no change", "least_change_taken_as_resolved": "0.95 eV"}, "conduction offset": {"bar": "missed, with a mean error in a change of 0.70 eV, against a bar of 0.35 and 1.42 for predicting no change", "least_change_taken_as_resolved": "0.95 eV"}}}, "warnings": ["Nothing tests whether the two crystals would react, or whether this interface could be grown. Other faces, endings or oxygen contents can give very different values."], "caution": "Some of these results are doubtful; see the notes after them.", "substrate": {"formula": "BiVO4", "space_group": "C2/c", "lattice_lengths_A": [7.231, 11.564, 5.11], "face": "(110)", "cells_in_the_ending": 1, "outer_planes_before_relaxing": "BiO, O at 0.4 Å, O at 0.8 Å, VO at 1.3 Å", "hse06_gap_eV": 3.14, "spin_orbit_coupling_included": true, "bare_ionisation_energy_eV": 6.61, "bare_electron_affinity_eV": 3.48}, "film": {"formula": "CaF2", "space_group": "Fm-3m", "lattice_lengths_A": [5.427, 5.427, 5.427], "face": "(111)", "cells_in_the_ending": 1, "outer_planes_before_relaxing": "F, Ca at 0.8 Å, F at 1.6 Å", "hse06_gap_eV": 9.49, "spin_orbit_coupling_included": false, "bare_ionisation_energy_eV": 9.68, "bare_electron_affinity_eV": 0.19}, "fit": "5 cells of CaF₂(111) on 2 of BiVO₄(110), with [1-21] along [1-10], in 64.6 Å² and 186 atoms; the film is strained by +3.6% and −2.2% in the plane and −0.4% along its normal", "values": {"valence_offset_eV": -2.84, "conduction_offset_eV": 3.51, "work_of_separation_J_per_m2": 0.41, "shortest_distance_across_A": 2.4, "interface_dipole_eV": 0.22, "alignment": "straddling (type I), with the lower conduction edge in BiVO₄ and the higher valence edge in BiVO₄"}, "standard_errors": {}, "definitions": {"valence_offset_eV": "The film's valence edge less the substrate's.", "conduction_offset_eV": "The film's conduction edge less the substrate's.", "work_of_separation_J_per_m2": "The energy to part the interface into two relaxed slabs, with the film still strained.", "shortest_distance_across_A": "The shortest distance between an atom of the substrate and one of the film.", "interface_dipole_eV": "How far joining raises the film's levels against the substrate's, from where a common vacuum level puts them."}, "search": ["the learned potential PET-MAD, with D3's dispersion, relaxed 32 placings, and has a work of separation of 0.48 J/m² for this one", "BiVO₄ ends, before relaxing and in one cell of its face, in BiO, O at 0.4 Å, O at 0.8 Å, VO at 1.3 Å", "CaF₂ ends, before relaxing and in one cell of its face, in F, Ca at 0.8 Å, F at 1.6 Å"], "other_endings": [], "bonding": "shortest distance across 2.40 Å (F–Bi, the film's atom first); contacts within 1.17 times their covalent radii and 0.7 Å of both atoms' shortest: F–Bi 1.5 per nm² at 2.40 Å, Ca–O 4.6 per nm² at 2.64–2.75 Å", "structure": {"cell_A": [[-2.554, 6.323, 0.0], [-7.666, -6.323, 0.0], [0.0, 0.0, 50.4]], "symbols": "Bi O O O V O O V O O O Bi Bi O O O V O O V O O O Bi Bi O O O V O O V O O O Bi Bi O O O V O O V O O O Bi Bi O O O V O O V O O O Bi Bi O O O V O O V O O O Bi Bi O O O V O O V O O O Bi Bi O O O V O O V O O O Bi F Ca F F Ca F F Ca F F Ca F F Ca F F Ca F F Ca F F Ca F F Ca F F Ca F F Ca F F Ca F F Ca F F Ca F F Ca F F Ca F F Ca F F Ca F F Ca F F Ca F F Ca F F Ca F F Ca F F Ca F F Ca F F Ca F F Ca F F Ca F F Ca F F Ca F", "substrate_atoms": 96, "positions_from_the_learned_potential_A": [[-3.79, 2.12, 7.11], [-2.11, 4.0, 6.88], [-3.2, -0.04, 7.29], [-0.54, 1.02, 7.75], [-3.72, -1.51, 7.95], [-4.84, 3.78, 8.25], [-2.7, 2.22, 8.96], [-1.29, 1.17, 9.25], [-4.53, -1.29, 9.49], [-1.96, -0.23, 10.02], [-5.22, 1.76, 10.29], [-3.78, 3.89, 10.35], [-3.81, 0.15, 11.6], [-2.52, 2.23, 11.71], [-3.12, -2.15, 11.94], [-3.12, 5.14, 12.37], [-1.27, 2.81, 12.73], [-5.11, 1.68, 13.02], [-2.55, 0.28, 13.62], [-1.28, -0.85, 13.91], [-1.99, 3.14, 14.26], [-4.54, 4.12, 14.7], [-2.55, 6.02, 14.94], [-3.83, 1.78, 15.07], [-3.83, -1.89, 16.25], [-2.55, 0.2, 16.38], [-5.67, 2.1, 16.62], [-3.12, 3.07, 17.05], [-1.28, 0.74, 17.41], [-2.55, 5.93, 17.7], [-2.55, -1.79, 18.3], [-3.83, 3.4, 18.59], [-1.99, 1.07, 18.94], [-4.51, 2.04, 19.36], [-2.57, 3.98, 19.62], [-3.85, -0.3, 19.74], [-1.29, 2.26, 21.0], [-2.48, -1.88, 21.04], [-0.54, 0.08, 21.29], [-3.13, 1.16, 21.86], [-3.81, 5.03, 22.07], [-2.41, 3.97, 22.41], [-5.3, 2.55, 23.07], [-3.89, 1.47, 23.41], [-1.95, -0.99, 23.54], [-4.56, 0.11, 24.09], [-2.85, 2.18, 24.54], [-3.93, -2.26, 24.18], [-6.34, -4.2, 7.11], [-4.67, -2.32, 6.88], [-8.31, -0.04, 7.29], [-5.65, 1.02, 7.75], [-8.83, -1.51, 7.95], [-7.4, -2.55, 8.25], [-5.26, -4.11, 8.96], [-6.4, 1.17, 9.25], [-9.64, -1.29, 9.49], [-7.07, -0.23, 10.02], [-7.77, -4.56, 10.29], [-6.34, -2.43, 10.35], [-8.92, 0.15, 11.6], [-5.08, -4.1, 11.71], [-8.23, -2.15, 11.94], [-5.67, -1.18, 12.37], [-6.38, 2.81, 12.73], [-7.66, -4.64, 13.02], [-7.66, 0.28, 13.62], [-6.39, -0.85, 13.91], [-4.54, -3.18, 14.26], [-7.1, -2.21, 14.7], [-5.11, -0.3, 14.94], [-6.39, -4.54, 15.07], [-8.94, -1.89, 16.25], [-7.66, 0.2, 16.38], [-8.23, -4.23, 16.62], [-5.67, -3.25, 17.05], [-6.39, 0.74, 17.41], [-5.11, -0.39, 17.7], [-7.66, -1.79, 18.3], [-6.39, -2.92, 18.59], [-7.1, 1.07, 18.94], [-7.05, -4.29, 19.36], [-5.12, -2.34, 19.59], [-8.97, -0.37, 19.69], [-6.4, 2.33, 20.98], [-7.62, -1.92, 20.99], [-5.7, 0.11, 21.23], [-8.15, 1.19, 22.09], [-6.37, -1.31, 21.99], [-4.99, -2.36, 22.27], [-7.92, -4.02, 23.09], [-6.44, -4.88, 23.55], [-7.04, -1.14, 23.48], [-9.36, -0.03, 24.33], [-5.61, -3.82, 24.62], [-8.94, -2.32, 24.24], [-2.0, 1.83, 43.52], [-7.45, -4.9, 42.72], [-1.16, -0.28, 41.94], [-7.42, -4.86, 40.4], [-1.12, -0.23, 39.62], [-1.98, 1.87, 38.84], [-1.09, -0.18, 37.27], [-1.96, 1.91, 36.49], [-7.42, -4.85, 35.71], [-1.95, 1.92, 34.15], [-7.41, -4.84, 33.37], [-1.12, -0.22, 32.59], [-7.37, -4.78, 31.03], [-1.07, -0.14, 30.3], [-1.95, 1.92, 29.49], [-1.01, -0.1, 28.0], [-2.02, 1.92, 27.14], [-7.58, -4.66, 26.39], [-6.09, -3.23, 43.52], [-6.43, 2.68, 42.72], [-7.8, 0.98, 41.94], [-6.4, 2.73, 40.4], [-7.77, 1.03, 39.62], [-6.07, -3.19, 38.84], [-7.74, 1.08, 37.27], [-6.05, -3.15, 36.49], [-6.4, 2.73, 35.71], [-6.03, -3.13, 34.15], [-6.39, 2.75, 33.37], [-7.76, 1.05, 32.59], [-6.36, 2.77, 31.0], [-7.71, 1.11, 30.23], [-6.09, -3.14, 29.45], [-7.63, 1.28, 27.78], [-6.18, -3.09, 27.13], [-5.84, 2.81, 26.1], [-9.16, -0.7, 43.52], [-6.94, -1.11, 42.72], [-8.31, -2.81, 41.94], [-6.91, -1.06, 40.4], [-8.28, -2.76, 39.62], [-9.14, -0.66, 38.84], [-8.25, -2.71, 37.27], [-9.11, -0.62, 36.49], [-6.91, -1.06, 35.71], [-9.1, -0.6, 34.15], [-6.9, -1.04, 33.37], [-8.27, -2.75, 32.59], [-6.86, -0.99, 31.01], [-8.26, -2.68, 30.25], [-9.06, -0.53, 29.43], [-8.33, -2.61, 27.91], [-9.1, -0.37, 27.11], [-6.92, -1.01, 26.36], [-2.51, -1.96, 43.52], [-2.85, 3.95, 42.72], [-4.23, 2.25, 41.94], [-2.82, 3.99, 40.4], [-4.19, 2.3, 39.62], [-2.5, -1.93, 38.84], [-4.16, 2.35, 37.27], [-2.47, -1.89, 36.49], [-2.82, 4.0, 35.71], [-2.46, -1.87, 34.15], [-2.81, 4.02, 33.37], [-4.18, 2.31, 32.59], [-2.77, 4.07, 31.01], [-4.15, 2.32, 30.28], [-2.45, -1.86, 29.54], [-4.1, 2.4, 27.97], [-2.31, -1.83, 27.31], [-2.74, 4.23, 26.31], [-5.58, 0.57, 43.52], [-3.36, 0.15, 42.72], [-4.74, -1.55, 41.94], [-3.33, 0.2, 40.4], [-4.7, -1.5, 39.62], [-5.56, 0.6, 38.84], [-4.67, -1.45, 37.27], [-5.53, 0.64, 36.49], [-3.33, 0.21, 35.71], [-5.52, 0.66, 34.15], [-3.32, 0.22, 33.37], [-4.69, -1.48, 32.59], [-3.32, 0.25, 31.02], [-4.68, -1.46, 30.24], [-5.51, 0.6, 29.36], [-4.62, -1.59, 27.84], [-5.43, 0.63, 27.02], [-3.24, 0.11, 26.55]], "relaxed_positions_A": [[-3.79, 2.12, 7.11], [-2.11, 4.0, 6.88], [-3.2, -0.04, 7.29], [-0.54, 1.02, 7.75], [-3.72, -1.51, 7.95], [-4.84, 3.78, 8.25], [-2.7, 2.22, 8.96], [-1.29, 1.17, 9.25], [-4.53, -1.29, 9.49], [-1.96, -0.23, 10.02], [-5.22, 1.76, 10.29], [-3.78, 3.89, 10.35], [-3.81, 0.15, 11.6], [-2.52, 2.23, 11.71], [-3.12, -2.15, 11.94], [-3.12, 5.14, 12.37], [-1.27, 2.81, 12.73], [-5.11, 1.68, 13.02], [-2.55, 0.28, 13.62], [-1.28, -0.85, 13.91], [-1.99, 3.14, 14.26], [-4.54, 4.12, 14.7], [-2.55, 6.02, 14.94], [-3.83, 1.78, 15.07], [-3.83, -1.89, 16.25], [-2.55, 0.2, 16.38], [-5.67, 2.1, 16.62], [-3.12, 3.07, 17.05], [-1.28, 0.74, 17.41], [-2.55, 5.93, 17.7], [-2.55, -1.79, 18.3], [-3.83, 3.4, 18.59], [-1.99, 1.07, 18.94], [-4.51, 2.04, 19.36], [-2.57, 3.98, 19.62], [-3.86, -0.3, 19.73], [-1.29, 2.26, 20.99], [-2.49, -1.87, 21.04], [-0.54, 0.08, 21.29], [-3.12, 1.17, 21.88], [-3.81, 5.03, 22.07], [-2.4, 3.98, 22.42], [-5.3, 2.54, 23.08], [-3.89, 1.47, 23.43], [-1.95, -0.99, 23.55], [-4.56, 0.1, 24.1], [-2.85, 2.18, 24.55], [-3.92, -2.26, 24.17], [-6.34, -4.2, 7.11], [-4.67, -2.32, 6.88], [-8.31, -0.04, 7.29], [-5.65, 1.02, 7.75], [-8.83, -1.51, 7.95], [-7.4, -2.55, 8.25], [-5.26, -4.11, 8.96], [-6.4, 1.17, 9.25], [-9.64, -1.29, 9.49], [-7.07, -0.23, 10.02], [-7.77, -4.56, 10.29], [-6.34, -2.43, 10.35], [-8.92, 0.15, 11.6], [-5.08, -4.1, 11.71], [-8.23, -2.15, 11.94], [-5.67, -1.18, 12.37], [-6.38, 2.81, 12.73], [-7.66, -4.64, 13.02], [-7.66, 0.28, 13.62], [-6.39, -0.85, 13.91], [-4.54, -3.18, 14.26], [-7.1, -2.21, 14.7], [-5.11, -0.3, 14.94], [-6.39, -4.54, 15.07], [-8.94, -1.89, 16.25], [-7.66, 0.2, 16.38], [-8.23, -4.23, 16.62], [-5.67, -3.25, 17.05], [-6.39, 0.74, 17.41], [-5.11, -0.39, 17.7], [-7.66, -1.79, 18.3], [-6.39, -2.92, 18.59], [-7.1, 1.07, 18.94], [-7.05, -4.29, 19.36], [-5.12, -2.34, 19.6], [-8.97, -0.36, 19.68], [-6.4, 2.32, 20.96], [-7.62, -1.91, 20.99], [-5.7, 0.11, 21.23], [-8.13, 1.18, 22.1], [-6.37, -1.31, 21.99], [-4.98, -2.35, 22.27], [-7.91, -4.03, 23.09], [-6.43, -4.89, 23.56], [-7.05, -1.15, 23.49], [-9.34, -0.04, 24.35], [-5.61, -3.83, 24.62], [-8.93, -2.32, 24.23], [-2.0, 1.83, 43.47], [-7.45, -4.9, 42.66], [-1.16, -0.28, 41.88], [-7.42, -4.86, 40.34], [-1.12, -0.23, 39.56], [-1.99, 1.87, 38.78], [-1.1, -0.18, 37.22], [-1.96, 1.91, 36.44], [-7.42, -4.85, 35.66], [-1.95, 1.92, 34.1], [-7.41, -4.84, 33.32], [-1.12, -0.22, 32.54], [-7.37, -4.78, 31.0], [-1.07, -0.14, 30.24], [-1.95, 1.92, 29.46], [-1.02, -0.1, 27.97], [-2.03, 1.93, 27.08], [-7.58, -4.67, 26.38], [-6.09, -3.23, 43.47], [-6.43, 2.68, 42.66], [-7.81, 0.98, 41.88], [-6.4, 2.73, 40.34], [-7.77, 1.03, 39.56], [-6.08, -3.19, 38.78], [-7.74, 1.08, 37.22], [-6.05, -3.15, 36.44], [-6.4, 2.74, 35.66], [-6.04, -3.13, 34.1], [-6.39, 2.75, 33.32], [-7.76, 1.05, 32.54], [-6.36, 2.77, 30.96], [-7.71, 1.11, 30.18], [-6.09, -3.14, 29.42], [-7.65, 1.28, 27.76], [-6.18, -3.08, 27.08], [-5.84, 2.78, 26.09], [-9.16, -0.7, 43.47], [-6.94, -1.11, 42.66], [-8.32, -2.81, 41.88], [-6.91, -1.06, 40.34], [-8.28, -2.76, 39.56], [-9.14, -0.66, 38.78], [-8.25, -2.71, 37.22], [-9.11, -0.62, 36.44], [-6.91, -1.06, 35.66], [-9.1, -0.6, 34.1], [-6.9, -1.04, 33.32], [-8.27, -2.74, 32.54], [-6.87, -0.99, 30.98], [-8.27, -2.68, 30.19], [-9.06, -0.53, 29.4], [-8.33, -2.61, 27.88], [-9.11, -0.36, 27.07], [-6.92, -1.0, 26.35], [-2.51, -1.96, 43.47], [-2.85, 3.95, 42.66], [-4.23, 2.25, 41.88], [-2.82, 3.99, 40.34], [-4.19, 2.3, 39.56], [-2.5, -1.93, 38.78], [-4.16, 2.35, 37.22], [-2.47, -1.89, 36.44], [-2.82, 4.0, 35.66], [-2.46, -1.87, 34.1], [-2.81, 4.02, 33.32], [-4.18, 2.31, 32.54], [-2.78, 4.07, 30.97], [-4.15, 2.33, 30.22], [-2.45, -1.86, 29.51], [-4.11, 2.4, 27.94], [-2.32, -1.82, 27.27], [-2.76, 4.24, 26.31], [-5.58, 0.57, 43.47], [-3.37, 0.16, 42.66], [-4.74, -1.55, 41.88], [-3.33, 0.2, 40.34], [-4.7, -1.5, 39.56], [-5.56, 0.6, 38.78], [-4.67, -1.45, 37.22], [-5.54, 0.64, 36.44], [-3.33, 0.21, 35.66], [-5.53, 0.66, 34.1], [-3.32, 0.22, 33.32], [-4.69, -1.48, 32.54], [-3.33, 0.25, 30.99], [-4.69, -1.45, 30.18], [-5.51, 0.61, 29.33], [-4.62, -1.6, 27.82], [-5.44, 0.64, 26.97], [-3.25, 0.12, 26.56]], "largest_force_eV_per_A": 0.035}, "notes_on_the_results": {"known_limit": "Our DFT code often warns that a k-mesh, which is shifted off Γ, lacks the crystal's symmetry. For 107 bulk crystals with that warning, the HSE06 gaps were within 0.1 eV of VASP's. Its effect on the slabs is untested. C2/c BiVO₄'s gap here, which adds spin–orbit shifts from r²SCAN in VASP to HSE06's edges at a set of k-points, is probably wider than HSE06's own. "}, "run_times": ["structure search with the learned potential PET-MAD and D3 (186 atoms): 433 s on 16 vCPUs (AMD EPYC).", "r²SCAN+rVV10 potentials and edges of a bulk crystal in our DFT code, 2 runs (3 to 12 atoms): 7 to 9 s each on 16 vCPUs (AMD EPYC, Intel Xeon).", "HSE06 band edges of a bulk crystal in our DFT code, 2 runs (3 to 12 atoms): 5 to 14 s each on 16 vCPUs (AMD EPYC, Intel Xeon).", "r²SCAN+rVV10 relaxation of a slab in our DFT code, 3 runs (90 to 186 atoms): 46 to 848 s each on 16 vCPUs (AMD EPYC).", "r²SCAN+rVV10 single point of a slab in our DFT code, 3 runs (90 to 186 atoms): 36 to 310 s each on 16 vCPUs (AMD EPYC, Intel Xeon)."]}